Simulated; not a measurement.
{"property": "segregation of a dopant, solute or vacancy to a planar fault", "host": "TaSi2", "host_structure": "C40", "fault": "stacking fault on (0 0 0 1), with a shift of 1/6[2 -1 -1 0]", "guest": "In on a site of Si", "series": ["Guests on sites of Si at the stacking fault on (0 0 0 1), with a shift of 1/6[2 -1 -1 0] in C40 TaSi2"], "definition": "A segregation energy is that of the cell with the guest at a site, less that with it at the reference, 12.1 Å from the fault's middle. A negative one means that the fault binds the guest.", "method": "r²SCAN, with plane waves and PAW, in a fixed periodic cell of 144 sites, in which the faults lie 26 Å apart and the guest 9.6 Å from its images. The learned potential PET-MAD, which knows no charge, relaxed 15 starts, with the guest or its neighbours pushed off each site. r²SCAN relaxed every atom, from each ideal site, keeping each start's symmetry. The plane waves faded out smoothly about a cutoff of 360 eV, with Gaussian smearing of 0.2 eV, and energies are taken to zero width. It was relaxed on 3×3×1 k-points, and its energy is on 8×8×2. The DFT code's search for lower electronic states ran on each final structure, on the coarser mesh, and included magnetic ones. PBEsol and RPBE repeated the main sites as single points on r²SCAN's structures, at 300 and 300 eV. The structures were scaled by 0.998 for PBEsol and 1.011 for RPBE, which brings the pure host to that functional's own volume. There is no spin–orbit coupling, and no vibration or temperature. Neighbours are listed out to 3.11 Å, or to 1.22 times the nearest one's distance if that is more.", "known_errors": "These segregation energies haven't been checked against measurements. Wider or longer cells, or denser k-meshes, moved the energies of ten substitutional solutes in nonmagnetic elemental metals by 0.005 eV (5%) on average, and at most by 0.02. Larger cells weren't tried in compounds. A search with three times the starts and no symmetry changed one of 13 cases drawn at random, none of them an interstitial, by over 0.01 eV. That was Ni in TiN, by 0.06, which can leave its site in several directions. A metal's expansion is an estimate, corrected by the finer mesh's stress and a guessed stiffness, and can differ by 0.05 Å from its relaxed structure's.", "segregation_energy_on_the_site_nearest_the_fault's_middle_eV": {"r2SCAN": -0.082, "PBEsol": -0.066, "RPBE": -0.08}, "agreement": "The methods agree on the sign. They span 0.016, or 21% of their mean size.", "lowest_site_near_the_fault": {"height_ang": 1.13, "segregation_energy_eV": {"r2SCAN": -0.163, "PBEsol": -0.132, "RPBE": -0.161}}, "sites": [{"height_ang": -1.11, "segregation_energy_eV": {"r2SCAN": -0.082, "PBEsol": -0.066, "RPBE": -0.08}, "r2SCAN": {"without_the_guest": {"neighbours_ang": "2 Si at 2.553, 1 Si at 2.600, 1 Ta at 2.623, 1 Ta at 2.635, 1 Ta at 2.698, 1 Ta at 2.718, 1 Si at 2.848, 1 Ta at 2.861, 1 Si at 2.885", "bader_charge_e": -0.46}, "neighbours_ang": "2 Si at 2.678, 1 Si at 2.701, 1 Ta at 2.731, 1 Ta at 2.737, 2 Ta at 2.819, 1 Si at 2.835, 1 Si at 2.847, 1 Ta at 2.875, 1 Si at 3.221, 1 Si at 3.233, 1 Si at 3.252", "move_off_the_site_ang": 0.07, "bader_charge_e": 0.04, "segregation_on_the_coarser_mesh_eV": -0.077}}, {"height_ang": 1.13, "segregation_energy_eV": {"r2SCAN": -0.163, "PBEsol": -0.132, "RPBE": -0.161}, "r2SCAN": {"without_the_guest": {"neighbours_ang": "2 Si at 2.601, 1 Ta at 2.662, 1 Ta at 2.677, 1 Si at 2.707, 2 Ta at 2.745, 2 Si at 2.784, 1 Ta at 2.783", "bader_charge_e": -0.48}, "neighbours_ang": "1 Si at 2.664, 1 Si at 2.670, 1 Ta at 2.771, 1 Si at 2.775, 1 Ta at 2.782, 1 Ta at 2.789, 1 Si at 2.820, 1 Si at 2.831, 1 Ta at 2.860, 1 Ta at 2.884, 2 Si at 3.211", "move_off_the_site_ang": 0.03, "bader_charge_e": 0.02, "segregation_on_the_coarser_mesh_eV": -0.173}}, {"height_ang": -3.31, "segregation_energy_eV": {"r2SCAN": 0.106}, "r2SCAN": {"without_the_guest": {"neighbours_ang": "1 Si at 2.538, 1 Si at 2.553, 1 Si at 2.574, 1 Ta at 2.582, 1 Ta at 2.606, 2 Ta at 2.713, 1 Ta at 2.849, 1 Si at 2.850, 1 Si at 2.858", "bader_charge_e": -0.48}, "neighbours_ang": "1 Si at 2.641, 1 Si at 2.662, 1 Ta at 2.695, 1 Ta at 2.712, 1 Si at 2.725, 2 Ta at 2.814, 1 Si at 2.824, 1 Si at 2.831, 1 Ta at 2.866, 1 Si at 3.165, 1 Si at 3.200", "move_off_the_site_ang": 0.06, "bader_charge_e": 0.0, "segregation_on_the_coarser_mesh_eV": 0.112}}, {"height_ang": -12.06, "segregation_energy_eV": {"r2SCAN": 0.002}, "r2SCAN": {"without_the_guest": {"neighbours_ang": "2 Si at 2.549, 2 Ta at 2.604, 1 Si at 2.622, 2 Ta at 2.724, 1 Ta at 2.825, 2 Si at 2.828", "bader_charge_e": -0.47}, "neighbours_ang": "2 Si at 2.654, 2 Ta at 2.714, 1 Si at 2.749, 2 Si at 2.811, 2 Ta at 2.818, 1 Ta at 2.855, 2 Si at 3.176", "move_off_the_site_ang": 0.06, "bader_charge_e": 0.01, "segregation_on_the_coarser_mesh_eV": 0.003}}, {"height_ang": 12.11, "role": "the reference", "stands_at_eV": 0.0, "r2SCAN": {"without_the_guest": {"neighbours_ang": "2 Si at 2.550, 2 Ta at 2.604, 1 Si at 2.623, 2 Ta at 2.724, 1 Ta at 2.825, 2 Si at 2.827", "bader_charge_e": -0.47}, "neighbours_ang": "2 Si at 2.653, 2 Ta at 2.713, 1 Si at 2.750, 2 Si at 2.811, 2 Ta at 2.818, 1 Ta at 2.855, 2 Si at 3.177", "move_off_the_site_ang": 0.06, "bader_charge_e": 0.01}}], "change_in_the_fault's_energy_for_each_percent_of_those_sites_mJ_per_m2": {"about": "It's an estimate for dilute guests spread at random, with no segregation. One part sums the energies on the 3 atomic planes of Si nearest the fault, and is uncertain by about 0.2, from the reference alone. The other is from the fault's own stress, as each per cent changes the lattice by +0.143%, taken as alike along all axes.", "r2SCAN": 5.3, "its_parts": {"from_the_sites": -2.2, "from_the_lattice": 7.5}}, "relaxation_volume_at_the_reference_from_the_cell's_pressure_r2SCAN_ang3": 9.3, "clean_fault_r2SCAN": {"energy_mJ_per_m2": 368, "expansion_along_the_normal_ang": 0.12, "volume_for_each_site_ang3": 14.46}, "perfect_crystal_r2SCAN": {"space_group": "P6_222 (180)", "unstrained_cell_to_which_the_indices_refer": {"a_ang": 4.776, "b_ang": 4.776, "c_ang": 6.558, "alpha": 90.0, "beta": 90.0, "gamma": 120.0}, "bulk_modulus_at_fixed_shape_and_sites_GPa": 196}, "structures_r2SCAN": {"about": "The atoms are those nearest the guest, in Å from it, with z along the fault's normal.", "cell_ang": [[9.552, 0.0, 0.0], [-4.776, 8.273, 0.0], [-1.194, 2.068, 26.35]], "at_a_height_of_-1.11_ang": ["In 0.000 0.000 0.000", "Si 1.230 -0.663 2.282", "Si -1.256 -0.605 -2.289", "Si 0.009 -2.701 -0.015", "Ta 1.232 0.758 -2.316", "Ta -1.247 0.746 2.320", "Ta -2.451 -1.388 -0.084", "Ta 2.448 -1.398 -0.061", "Si -2.390 1.524 0.003", "Si 2.404 1.525 -0.043", "Ta -0.007 2.874 -0.073", "Si -1.189 2.008 -2.220", "Si -1.197 -2.038 2.206", "Si 1.177 2.072 2.214", "Si 1.198 -2.097 -2.221", "Ta 1.182 -3.421 2.220", "Ta -1.199 -3.413 -2.226", "Si 3.581 -0.562 -2.235", "Ta 3.578 0.733 2.209", "Si -3.594 -0.628 2.224", "Ta -3.585 0.730 -2.218", "Si -1.211 3.515 2.234", "Si 1.195 3.574 -2.239", "Si -0.025 -0.044 4.465", "Ta 0.002 -1.343 -4.422", "Si -0.075 1.387 -4.430", "Si 3.595 2.016 -2.239", "Si 3.582 -2.063 2.239", "Si -3.593 2.076 2.236"], "at_the_reference": ["In 0.000 0.000 0.000", "Si -0.061 1.398 2.253", "Si -1.240 -0.646 -2.255", "Ta 1.247 0.725 -2.298", "Ta -0.004 -1.441 2.300", "Si -2.381 1.376 0.000", "Si 0.073 -2.809 0.027", "Si 2.470 1.342 -0.028", "Ta -2.441 -1.408 -0.008", "Ta -0.001 2.818 0.008", "Ta 2.472 -1.427 0.000", "Si -2.311 0.023 2.179", "Si -1.174 1.991 -2.181", "Si 2.434 0.017 2.185", "Si 1.203 -2.116 -2.187", "Ta -1.183 -3.448 -2.191", "Ta 2.395 2.749 2.193", "Ta -3.575 0.695 -2.206", "Ta -2.389 2.749 2.207", "Si 2.333 -2.804 2.209", "Si 3.594 -0.618 -2.211", "Si -2.444 -2.801 2.196", "Si 1.204 3.518 -2.198", "Si -1.199 -0.617 4.404", "Ta 1.201 0.676 4.396", "Ta 0.016 -1.379 -4.397", "Si -0.061 1.344 -4.408", "Si 3.608 2.004 -2.207"]}, "run_times": ["r²SCAN relaxation of the perfect crystal, in the DFT code (9 atoms): 55 s on 8 vCPUs (AMD EPYC).", "a search of a boundary's structures on the learned potential PET-MAD (36 atoms): 29 s on 16 vCPUs (AMD EPYC).", "r²SCAN relaxation of a fault, with single points of it and of the perfect crystal, in the DFT code (36 atoms): 494 s on 16 vCPUs (AMD EPYC).", "a search of a guest's sites and forms on the learned potential PET-MAD (144 atoms): 67 s on 16 vCPUs (AMD EPYC).", "r²SCAN runs of the wide cell without a guest, in the DFT code, 2 runs (144 atoms): 910 to 1,024 s each on 16 vCPUs (Intel Xeon).", "r²SCAN relaxation and single point of a guest at one site, in the DFT code, 5 runs (144 atoms): 748 to 1,795 s each on 32 vCPUs (AMD EPYC, AMD EPYC 9755, Intel Xeon).", "PBEsol search for the perfect crystal's volume, in the DFT code (9 atoms): 19 s on 8 vCPUs (AMD EPYC).", "PBEsol single points on r²SCAN's structures, in the DFT code, 3 runs (144 atoms): 770 to 1,222 s each on 16 vCPUs (Intel Xeon 6975P-C, Intel Xeon Platinum 8488C).", "RPBE search for the perfect crystal's volume, in the DFT code (9 atoms): 19 s on 8 vCPUs (AMD EPYC).", "RPBE single points on r²SCAN's structures, in the DFT code, 3 runs (144 atoms): 680 to 1,038 s each on 16 vCPUs (Intel Xeon, Intel Xeon 6975P-C)."]}